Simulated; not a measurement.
{"material": "P6₃mc GaN(11-20) on P2₁ HfZrO₄(10-2) [ferroelectric hafnia (210)]", "family": "junctions of semiconductors and insulators", "design": {"substrate": "HfZrO4 P2_1", "film": "GaN", "fit": 1}, "method": "One abrupt interface between two stoichiometric slabs in vacuum, at 0 K, with the film strained to the substrate. Indices are on the axes of each space group's standard setting. Each crystal was relaxed beforehand in r²SCAN+rVV10 in VASP. The learned potential PET-MAD ranked its faces and endings, and with D3 chose the arrangement, and but for magnetic metals and some other magnets set the film's thinning and inner displacements and each slab's far face, which DFT holds as they are. r²SCAN+rVV10 in our DFT code (PAW, 480 eV, dipole correction) relaxed up to 6 Å on each side of the interface, and the same atoms of each slab alone, for up to three pairs of endings. The values are those of the pair with the highest work of separation less the cost of its two cuts, which is the potential's less what the bare slabs gain in DFT. Band edges are those of the unstrained bulk crystals in HSE06, plus any spin–orbit shift from r²SCAN in VASP, lined up by the atoms' potentials in each slab's middle, and followed to the interface along any field there.", "check_against_measurements": {"summary": "The valence offsets were compared with published measurements on 103 pairs, whatever face was measured, and the conduction offsets on 40, many of them derived from measured gaps. They were 0.91 and 0.93 eV off (root mean square). Half of the valence offsets were within 0.38 eV, but 19 missed by over 1 eV, and the worst by 3.9 eV. Sorted afterwards, those with a face that is said to be made neutral by a partly filled plane, or with a warning of a field, did no better than predicting no change, and those with a gap of over 6 eV were about 1.2 eV off. The work and the dipole are unchecked. About a fifth of the library was added after this comparison: most of its magnets, ordered alloys and semimetals, every crystal of over 24 atoms, and those with Pr, Nd or a noble gas.", "properties": {"valence offset": {"bar": "missed, with a mean error in a change of 0.92 eV, against a bar of 0.35 and 1.76 for predicting no change", "least_change_taken_as_resolved": "0.95 eV"}, "conduction offset": {"bar": "missed, with a mean error in a change of 0.70 eV, against a bar of 0.35 and 1.42 for predicting no change", "least_change_taken_as_resolved": "0.95 eV"}}}, "warnings": ["HfZrO₄ is a small ordered cell, which stands for a crystal whose mixed atoms are usually disordered. Its gap and band edges may differ from a random one's by a few tenths of an eV.", "Nothing tests how far the two crystals would react in time, or whether this interface could be grown. Other faces, endings or oxygen contents can give very different values."], "substrate": {"formula": "HfZrO4", "space_group": "P2_1", "lattice_lengths_A": [5.039, 5.06, 5.247], "face": "(10-2)", "cells_in_the_ending": 1, "outer_planes_before_relaxing": "HfO, ZrO at 0.3 Å, O₃ at 0.7 Å, O₂ at 1.1 Å", "on_the_relaxed_bare_face": "each element's outermost atom lies at a depth of 0.0 Å for O, 0.7 Å for Zr and 0.9 Å for Hf", "hse06_gap_eV": 5.72, "r2scan_rvv10_gap_without_spin_orbit_coupling_eV": 4.6, "spin_orbit_coupling_included": true, "bare_ionisation_energy_eV": 7.68, "bare_electron_affinity_eV": 1.96}, "film": {"formula": "GaN", "space_group": "P6_3mc", "lattice_lengths_A": [3.182, 3.182, 5.183], "face": "(11-20)", "cells_in_the_ending": 1, "outer_planes_before_relaxing": "Ga₂N₂, Ga₂N₂ at 1.6 Å", "on_the_relaxed_bare_face": "each element's outermost atom lies at a depth of 0.0 Å for N and 0.2 Å for Ga", "note": "The lattice lengths are the unstrained crystal's, and the bare levels the strained film's.", "hse06_gap_eV": 3.2, "r2scan_rvv10_gap_without_spin_orbit_coupling_eV": 2.32, "spin_orbit_coupling_included": true, "bare_ionisation_energy_eV": 6.62, "bare_electron_affinity_eV": 3.42}, "fit": "2 cells of GaN(11-20) on 1 of HfZrO₄(10-2), with [0001] along [010], in 57.5 Å² and 192 atoms; the film is strained by +3.1% and −2.4% in the plane and −0.3% along its normal", "values": {"valence_offset_eV": 1.75, "conduction_offset_eV": -0.77, "work_of_separation_J_per_m2": 1.62, "shortest_distance_across_A": 1.9, "interface_dipole_eV": 0.7, "alignment": "straddling (type I), with the lower conduction edge in GaN and the higher valence edge in GaN"}, "standard_errors": {}, "definitions": {"valence_offset_eV": "The film's valence edge less the substrate's.", "conduction_offset_eV": "The film's conduction edge less the substrate's.", "work_of_separation_J_per_m2": "The energy to part the interface into two relaxed slabs, with the film still strained.", "shortest_distance_across_A": "The shortest distance between an atom of the substrate and one of the film.", "interface_dipole_eV": "How far joining raises the film's levels against the substrate's, from where a common vacuum level puts them."}, "search": ["the learned potential PET-MAD, with D3's dispersion, relaxed 32 placings, and has a work of separation of 1.61 J/m² for this one", "HfZrO₄ ends, before relaxing and in one cell of its face, in HfO, ZrO at 0.3 Å, O₃ at 0.7 Å, O₂ at 1.1 Å", "GaN ends, before relaxing and in one cell of its face, in Ga₂N₂, Ga₂N₂ at 1.6 Å", "HfZrO₄'s indices are on its ordered cell's axes, and its (10-2) is the (210) face of its parent ferroelectric hafnia"], "other_endings": [], "bonding": "shortest distance across 1.90 Å (Ga–O, the film's atom first); contacts within 1.17 times their covalent radii and 0.7 Å of both atoms' shortest: Ga–O 5.2 per nm² at 1.90–2.01 Å, N–Zr 3.5 per nm² at 2.25–2.47 Å, N–Hf 1.7 per nm² at 2.55 Å", "structure": {"cell_A": [[5.06, 0.0, 0.0], [0.0, 11.362, 0.0], [0.0, 0.0, 50.4]], "symbols": "Hf O Zr O O O O O O Zr O Hf Hf O Zr O O O O O O Zr O Hf Hf O Zr O O O O O O Zr O Hf Hf O Zr O O O O O O Zr O Hf Hf O Zr O O O O O O Zr O Hf Hf O Zr O O O O O O Zr O Hf Hf O Zr O O O O O O Zr O Hf Hf O Zr O O O O O O Zr O Hf Ga Ga N N Ga Ga N N Ga Ga N N Ga Ga N N Ga Ga N N Ga Ga N N Ga Ga N N Ga Ga N N Ga Ga N N Ga Ga N N Ga Ga N N Ga Ga N N Ga Ga N N Ga Ga N N Ga Ga N N Ga Ga N N Ga Ga N N Ga Ga N N Ga Ga N N Ga Ga N N Ga Ga N N Ga Ga N N Ga Ga N N Ga Ga N N", "substrate_atoms": 96, "positions_from_the_learned_potential_A": [[0.44, 0.66, 7.6], [1.59, 10.68, 6.77], [2.37, 6.41, 7.41], [1.37, 4.87, 6.73], [1.16, 8.02, 7.55], [3.64, 8.15, 7.72], [1.6, 2.28, 7.72], [4.15, 2.33, 7.8], [4.14, 5.68, 8.12], [0.26, 3.96, 8.16], [4.07, 10.92, 8.47], [2.39, 9.62, 8.28], [4.94, 7.5, 9.14], [1.58, 6.12, 9.23], [2.73, 2.02, 9.42], [1.51, 0.15, 9.28], [1.37, 3.62, 9.87], [3.89, 3.71, 10.06], [1.19, 8.99, 9.97], [3.7, 9.06, 10.16], [4.38, 1.26, 10.48], [4.96, 10.68, 10.52], [4.27, 6.4, 10.77], [2.57, 5.19, 10.82], [0.07, 2.92, 11.57], [1.86, 1.8, 11.52], [2.49, 8.79, 11.85], [1.8, 6.89, 11.86], [1.25, 10.52, 12.18], [3.78, 10.61, 12.33], [1.25, 4.48, 12.34], [3.78, 4.56, 12.49], [4.36, 8.2, 12.78], [5.04, 6.28, 12.81], [4.34, 1.87, 13.11], [2.52, 0.74, 13.11], [5.05, 9.88, 13.89], [1.8, 8.74, 13.89], [2.51, 4.34, 14.19], [1.83, 2.42, 14.22], [1.25, 6.05, 14.51], [3.78, 6.14, 14.65], [1.25, 0.01, 14.67], [3.78, 0.09, 14.82], [4.36, 3.73, 15.11], [5.04, 1.81, 15.14], [4.34, 8.77, 15.43], [2.52, 7.63, 15.44], [5.05, 5.41, 16.22], [1.8, 4.27, 16.22], [2.51, 11.23, 16.52], [1.83, 9.31, 16.55], [1.25, 1.58, 16.83], [3.78, 1.67, 16.98], [1.25, 6.9, 17.0], [3.78, 6.98, 17.14], [4.36, 10.62, 17.43], [5.04, 8.7, 17.46], [4.34, 4.3, 17.76], [2.52, 3.16, 17.76], [5.05, 0.94, 18.54], [1.8, 11.16, 18.55], [2.51, 6.76, 18.84], [1.83, 4.84, 18.87], [1.25, 8.47, 19.16], [3.78, 8.56, 19.31], [1.25, 2.43, 19.33], [3.79, 2.48, 19.49], [4.34, 6.15, 19.77], [5.03, 4.23, 19.76], [4.32, 11.21, 20.13], [2.51, 10.02, 20.11], [5.03, 7.82, 20.87], [1.77, 6.69, 20.87], [2.49, 2.32, 21.18], [1.83, 0.37, 21.22], [1.24, 3.98, 21.46], [3.78, 4.05, 21.55], [1.24, 9.34, 21.74], [3.74, 9.3, 21.76], [4.22, 1.6, 22.42], [0.01, 11.01, 22.03], [4.22, 6.79, 22.41], [2.49, 5.56, 22.43], [0.02, 3.46, 23.19], [1.85, 2.27, 23.23], [2.5, 9.18, 23.69], [1.71, 7.32, 23.6], [1.55, 11.05, 24.24], [3.96, 10.75, 23.67], [1.19, 4.95, 23.87], [3.74, 4.89, 23.94], [4.1, 8.35, 24.77], [4.93, 6.53, 24.33], [4.46, 2.51, 24.91], [3.16, 1.08, 24.27], [3.75, 0.93, 43.44], [1.22, 8.1, 43.44], [1.94, 0.73, 43.67], [4.47, 8.3, 43.67], [3.86, 9.28, 42.13], [1.33, 11.12, 42.13], [1.92, 9.27, 42.09], [4.45, 11.13, 42.09], [3.85, 0.75, 40.48], [1.32, 8.29, 40.48], [1.91, 0.74, 40.51], [4.44, 8.3, 40.51], [3.86, 9.26, 38.92], [1.33, 11.14, 38.92], [1.92, 9.27, 38.92], [4.45, 11.13, 38.92], [3.86, 0.74, 37.34], [1.33, 8.3, 37.33], [1.92, 0.75, 37.33], [4.45, 8.29, 37.34], [3.86, 9.26, 35.75], [1.33, 11.14, 35.75], [1.92, 9.27, 35.75], [4.45, 11.13, 35.75], [3.86, 0.74, 34.16], [1.33, 8.3, 34.16], [1.92, 0.75, 34.16], [4.45, 8.29, 34.16], [3.86, 9.26, 32.58], [1.33, 11.14, 32.58], [1.92, 9.27, 32.58], [4.45, 11.13, 32.58], [3.85, 0.74, 30.99], [1.33, 8.31, 30.98], [1.91, 0.73, 30.97], [4.45, 8.3, 31.0], [3.85, 9.27, 29.43], [1.3, 11.12, 29.37], [1.91, 9.25, 29.38], [4.42, 11.14, 29.41], [3.8, 0.76, 27.81], [1.34, 8.29, 27.75], [1.85, 0.68, 27.72], [4.46, 8.32, 27.85], [3.75, 9.36, 26.38], [1.07, 10.96, 26.18], [1.85, 9.21, 26.15], [4.25, 11.21, 26.22], [3.75, 6.61, 43.44], [1.22, 2.42, 43.44], [1.94, 6.41, 43.67], [4.47, 2.62, 43.67], [3.86, 3.6, 42.13], [1.33, 5.44, 42.13], [1.92, 3.59, 42.09], [4.45, 5.45, 42.09], [3.85, 6.43, 40.48], [1.32, 2.61, 40.48], [1.91, 6.42, 40.51], [4.44, 2.62, 40.51], [3.86, 3.58, 38.92], [1.33, 5.46, 38.92], [1.92, 3.59, 38.92], [4.45, 5.45, 38.92], [3.86, 6.42, 37.34], [1.33, 2.62, 37.33], [1.92, 6.43, 37.33], [4.45, 2.61, 37.34], [3.86, 3.58, 35.75], [1.33, 5.46, 35.75], [1.92, 3.59, 35.75], [4.45, 5.45, 35.75], [3.86, 6.42, 34.16], [1.33, 2.62, 34.16], [1.92, 6.43, 34.16], [4.45, 2.61, 34.16], [3.86, 3.58, 32.58], [1.33, 5.46, 32.58], [1.92, 3.59, 32.58], [4.45, 5.45, 32.58], [3.87, 6.43, 31.01], [1.32, 2.6, 31.0], [1.93, 6.45, 31.02], [4.45, 2.6, 31.02], [3.87, 3.58, 29.43], [1.35, 5.44, 29.48], [1.93, 3.57, 29.44], [4.48, 5.46, 29.44], [3.93, 6.46, 27.86], [1.34, 2.54, 27.83], [2.0, 6.43, 27.87], [4.47, 2.61, 27.88], [3.91, 3.66, 26.32], [1.39, 5.16, 26.6], [2.05, 3.49, 26.34], [4.63, 5.51, 26.33]], "relaxed_positions_A": [[0.44, 0.66, 7.6], [1.59, 10.68, 6.77], [2.37, 6.41, 7.41], [1.37, 4.87, 6.73], [1.16, 8.02, 7.55], [3.64, 8.15, 7.72], [1.6, 2.28, 7.72], [4.15, 2.33, 7.8], [4.14, 5.68, 8.12], [0.26, 3.96, 8.16], [4.07, 10.92, 8.47], [2.39, 9.62, 8.28], [4.94, 7.5, 9.14], [1.58, 6.12, 9.23], [2.73, 2.02, 9.42], [1.51, 0.15, 9.28], [1.37, 3.62, 9.87], [3.89, 3.71, 10.06], [1.19, 8.99, 9.97], [3.7, 9.06, 10.16], [4.38, 1.26, 10.48], [4.96, 10.68, 10.52], [4.27, 6.4, 10.77], [2.57, 5.19, 10.82], [0.07, 2.92, 11.57], [1.86, 1.8, 11.52], [2.49, 8.79, 11.85], [1.8, 6.89, 11.86], [1.25, 10.52, 12.18], [3.78, 10.61, 12.33], [1.25, 4.48, 12.34], [3.78, 4.56, 12.49], [4.36, 8.2, 12.78], [5.04, 6.28, 12.81], [4.34, 1.87, 13.11], [2.52, 0.74, 13.11], [5.05, 9.88, 13.89], [1.8, 8.74, 13.89], [2.51, 4.34, 14.19], [1.83, 2.42, 14.22], [1.25, 6.05, 14.51], [3.78, 6.14, 14.65], [1.25, 0.01, 14.67], [3.78, 0.09, 14.82], [4.36, 3.73, 15.11], [5.04, 1.81, 15.14], [4.34, 8.77, 15.43], [2.52, 7.63, 15.44], [5.05, 5.41, 16.22], [1.8, 4.27, 16.22], [2.51, 11.23, 16.52], [1.83, 9.31, 16.55], [1.25, 1.58, 16.83], [3.78, 1.67, 16.98], [1.25, 6.9, 17.0], [3.78, 6.98, 17.14], [4.36, 10.62, 17.43], [5.04, 8.7, 17.46], [4.34, 4.3, 17.76], [2.52, 3.16, 17.76], [5.05, 0.94, 18.54], [1.8, 11.16, 18.55], [2.51, 6.76, 18.84], [1.83, 4.84, 18.87], [1.25, 8.47, 19.16], [3.78, 8.56, 19.31], [1.25, 2.43, 19.33], [3.8, 2.48, 19.49], [4.35, 6.15, 19.75], [5.02, 4.23, 19.77], [4.32, 11.21, 20.13], [2.51, 10.02, 20.13], [5.03, 7.82, 20.87], [1.78, 6.7, 20.87], [2.49, 2.32, 21.19], [1.84, 0.37, 21.22], [1.24, 3.98, 21.46], [3.77, 4.06, 21.54], [1.24, 9.34, 21.74], [3.74, 9.31, 21.75], [4.22, 1.61, 22.41], [0.0, 11.01, 22.05], [4.22, 6.79, 22.4], [2.48, 5.56, 22.43], [0.02, 3.46, 23.2], [1.85, 2.28, 23.22], [2.48, 9.19, 23.74], [1.7, 7.32, 23.61], [1.53, 11.08, 24.23], [3.94, 10.76, 23.66], [1.18, 4.96, 23.88], [3.73, 4.89, 23.93], [4.11, 8.37, 24.77], [4.92, 6.53, 24.33], [4.47, 2.51, 24.9], [3.16, 1.09, 24.28], [3.76, 0.92, 43.43], [1.23, 8.09, 43.43], [1.95, 0.72, 43.66], [4.48, 8.3, 43.66], [3.87, 9.27, 42.13], [1.34, 11.11, 42.13], [1.94, 9.26, 42.08], [4.47, 11.12, 42.08], [3.87, 0.74, 40.47], [1.34, 8.29, 40.47], [1.92, 0.73, 40.5], [4.45, 8.29, 40.5], [3.87, 9.25, 38.91], [1.34, 11.13, 38.91], [1.93, 9.26, 38.91], [4.46, 11.12, 38.91], [3.87, 0.73, 37.33], [1.34, 8.29, 37.33], [1.93, 0.74, 37.33], [4.46, 8.28, 37.33], [3.87, 9.25, 35.74], [1.34, 11.13, 35.74], [1.93, 9.26, 35.74], [4.46, 11.12, 35.74], [3.87, 0.73, 34.16], [1.34, 8.29, 34.15], [1.93, 0.74, 34.15], [4.46, 8.28, 34.16], [3.87, 9.25, 32.57], [1.34, 11.13, 32.57], [1.93, 9.26, 32.57], [4.46, 11.12, 32.57], [3.86, 0.73, 30.99], [1.34, 8.3, 30.97], [1.92, 0.72, 30.96], [4.47, 8.29, 30.99], [3.86, 9.27, 29.42], [1.31, 11.11, 29.36], [1.92, 9.24, 29.36], [4.44, 11.13, 29.4], [3.81, 0.76, 27.82], [1.35, 8.28, 27.73], [1.86, 0.67, 27.72], [4.47, 8.31, 27.84], [3.76, 9.36, 26.39], [1.08, 10.97, 26.18], [1.86, 9.22, 26.13], [4.26, 11.21, 26.21], [3.76, 6.61, 43.43], [1.23, 2.41, 43.43], [1.95, 6.4, 43.66], [4.48, 2.61, 43.66], [3.87, 3.59, 42.13], [1.34, 5.43, 42.13], [1.94, 3.58, 42.08], [4.47, 5.44, 42.08], [3.87, 6.42, 40.47], [1.34, 2.6, 40.47], [1.92, 6.41, 40.5], [4.45, 2.61, 40.5], [3.87, 3.57, 38.91], [1.34, 5.45, 38.91], [1.93, 3.58, 38.91], [4.46, 5.44, 38.91], [3.87, 6.41, 37.33], [1.34, 2.61, 37.33], [1.93, 6.42, 37.33], [4.46, 2.6, 37.33], [3.87, 3.57, 35.74], [1.34, 5.45, 35.74], [1.93, 3.58, 35.74], [4.46, 5.44, 35.74], [3.87, 6.41, 34.16], [1.34, 2.61, 34.15], [1.93, 6.42, 34.15], [4.46, 2.6, 34.16], [3.87, 3.57, 32.57], [1.34, 5.45, 32.57], [1.93, 3.58, 32.57], [4.46, 5.44, 32.57], [3.88, 6.42, 31.0], [1.34, 2.6, 31.0], [1.95, 6.43, 31.0], [4.46, 2.59, 31.01], [3.88, 3.57, 29.43], [1.37, 5.43, 29.45], [1.94, 3.56, 29.43], [4.49, 5.45, 29.43], [3.94, 6.45, 27.84], [1.35, 2.54, 27.83], [2.01, 6.42, 27.83], [4.49, 2.6, 27.88], [3.92, 3.65, 26.32], [1.41, 5.14, 26.56], [2.05, 3.46, 26.32], [4.64, 5.5, 26.31]], "largest_force_eV_per_A": 0.016}, "run_times": ["structure search with the learned potential PET-MAD and D3 (192 atoms): 383 s on 16 vCPUs (Intel Xeon).", "r²SCAN+rVV10 potentials and edges of a bulk crystal in our DFT code, 2 runs (4 to 12 atoms): 6 to 9 s each on 16 vCPUs (AMD EPYC, Intel Xeon).", "HSE06 band edges of a bulk crystal in our DFT code, 2 runs (4 to 12 atoms): 9 to 15 s each on 16 vCPUs (Intel Xeon).", "r²SCAN+rVV10 relaxation of a slab in our DFT code, 3 runs (96 to 192 atoms): 81 to 738 s each on 16 vCPUs (AMD EPYC).", "r²SCAN+rVV10 single point of a slab in our DFT code, 3 runs (96 to 192 atoms): 50 to 169 s each on 16 vCPUs (AMD EPYC, Intel Xeon)."]}